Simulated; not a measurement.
{"formula": "MoO(AsF6)F3", "space_group": "P2_1/c", "property": "orbital make-up of the electronic states", "method": {"name": "r²SCAN+rVV10, with Löwdin's projections of the states", "program": "our DFT code", "known_error": "In our tests on 61 crystals, our DFT code and VASP agreed within 0.05 eV on a centre and 1 point on a share nine times in ten, but another choice of orbitals often changes a share by 10 to 60% of itself, and typically moves a centre by 0.1 eV, or by 0.3 for an early metal's d and 0.7 for a metal's p."}, "notes": ["Our DFT code projects the states on free atoms' orbitals, made orthogonal by Löwdin's method, and our own script averages over energy, so counts and shares are approximate.", "A shell's centre is the mean energy of the middle 80% of its filled states, over all its element's atoms, and its marks are the means around their 10% and 90% points. Its count includes its share of the bonds, so a formally empty shell has one too.", "What a shell has below the lowest energy that is counted, as in the 2s bands of N, O and F, is left out, so its count can be short.", "Energies are from the valence-band top, and states are counted down to −12 eV, or −17 for As 4s. A shell may have gaps between its marks, so its centre is a mean and needn't be a level. Weight in a distant band can pull a mark far out, and the centre too.", "The shares of the highest filled and the lowest empty state are means over any states that are degenerate with them. Those within 0.3 eV can differ, since a flatter band nearby can outweigh that state.", "The rest of the states lies in shells that aren't named, such as most elements' outer s, or in no orbital, as between the atoms. Most metals' empty p shells aren't projected on, so their neighbours' counts and shares take in part of that weight.", "The remaining notes are on the crystal's structure and ground state.", "In a wide-gap oxide of Ti, V, Nb, Ta, Mo or W, the gap in r²SCAN+rVV10 is typically 0 to 15% below the measured edge of absorption, by our tests."], "values": {"filled_shells": {"Mo 4d": {"electrons_per_atom": 3.1, "centre_eV": -3.81, "lower_mark_eV": -4.9, "upper_mark_eV": -1.7}, "As 4s": {"electrons_per_atom": 0.6, "centre_eV": -8.68, "lower_mark_eV": -8.7, "upper_mark_eV": -8.1}, "As 4p": {"electrons_per_atom": 0.9, "centre_eV": -4.84, "lower_mark_eV": -6.0, "upper_mark_eV": -3.1}, "O 2p": {"electrons_per_atom": 4.3, "centre_eV": -1.47, "lower_mark_eV": -3.8, "upper_mark_eV": -0.5}, "F 2p": {"electrons_per_atom": 5.5, "centre_eV": -2.13, "lower_mark_eV": -4.7, "upper_mark_eV": -0.6}}, "shares_within_0.3_eV_of_the_valence_band_top_percent": {"F 2p": 98, "O 2p": 2}, "shares_within_0.3_eV_of_the_conduction_band_bottom_percent": {"Mo 4d": 66, "F 2p": 29, "O 2p": 1, "the rest": 4}, "shares_of_the_highest_filled_state_percent": {"F 2p": 98, "O 2p": 2}, "shares_of_the_lowest_empty_state_percent": {"Mo 4d": 66, "F 2p": 29, "O 2p": 1, "the rest": 4}}, "structure": {"cell": {"a": 7.089, "b": 9.907, "c": 11.312, "beta": 126.25}, "sites": [["Mo", "4e", 0.0223, 0.1849, 0.1647], ["As", "4e", 0.3931, 0.0102, 0.6897], ["O", "4e", 0.2434, 0.746, 0.4196], ["F", "4e", 0.0133, 0.5134, 0.2979], ["F", "4e", 0.0325, 0.142, 0.0118], ["F", "4e", 0.173, 0.2507, 0.3496], ["F", "4e", 0.1683, 0.1391, 0.6498], ["F", "4e", 0.1918, 0.6111, 0.1505], ["F", "4e", 0.2826, 0.0179, 0.5089], ["F", "4e", 0.4039, 0.115, 0.2793], ["F", "4e", 0.4182, 0.6385, 0.7718], ["F", "4e", 0.4917, 0.0088, 0.8691]], "relaxed_in": "r²SCAN+rVV10", "starting_structure": "a guess, made by putting other elements into another crystal's structure, and relaxing or resizing it with learned potentials"}, "ground_state": {"method": "r²SCAN+rVV10", "program": "our DFT code", "energy_above_hull_meV_per_atom": 0, "magnetic_order": "none"}, "run_times": {"this_property": ["Our DFT code, r²SCAN+rVV10 single point with density of states (48 atoms, 36 k-points, 288-point k-mesh for the density of states): 93 s on 16 vCPUs (AMD EPYC)."]}}